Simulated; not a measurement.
{"material": "Pm-3n W(111) on Fm-3m Cs₂SnCl₆(111)", "family": "metals on semiconductors and insulators", "design": {"substrate": "Cs2SnCl6", "film": "W Pm-3n", "fit": 1}, "method": "One abrupt interface between two stoichiometric slabs in vacuum, at 0 K, with the film strained to the substrate. Indices are on the axes of each space group's standard setting. Each crystal was relaxed beforehand in r²SCAN+rVV10 in VASP. The learned potential PET-MAD ranked its faces and endings, and with D3 chose the arrangement, and but for magnetic metals and some other magnets set the film's thinning and inner displacements and each slab's far face, which DFT holds as they are. r²SCAN+rVV10 in our DFT code (PAW, 480 eV, dipole correction) relaxed up to 6 Å on each side of the interface, and the same atoms of each slab alone, for up to three pairs of endings. The values are those of the pair with the highest work of separation less the cost of its two cuts, which is the potential's less what the bare slabs gain in DFT. Band edges are those of the unstrained bulk crystals in HSE06, plus any spin–orbit shift from r²SCAN in VASP, lined up by the atoms' potentials in each slab's middle, and followed to the interface along any field there.", "check_against_measurements": {"summary": "The barriers were compared with published measurements on 249 pairs, whatever face was measured and with a pair's two barriers related by its measured gap, and were 0.45 eV off for electrons and 0.53 for holes (root mean square), with the largest misses on wide gaps. Their differences between two substrates under one metal beat predicting none, though for electrons only narrowly without the gaps of over 5 eV, but those between two metals on one substrate didn't: they were 0.44 eV off against 0.38, though 70% of those measured at 0.2 eV or more had the right sign. The works were compared with those of 62 pairs, mostly from liquid drops on ceramics or glass and then raised by 28% (the median by which the solid metals' calculated surface energies exceed their liquids' measured surface tensions), and were 0.76 J/m² too high on average, most of all on nitrides, SiC and diamond, and their differences were worse than predicting none (1.04 against 0.54 J/m²). The dipole is unchecked. Where two metals' barriers were calculated to differ by 0.65 eV or more, the measured difference was typically a third of that, so a ranking of metals is the calculation's, and may not hold in real contacts. The 25 electron barriers that were calculated at 0.6 eV or less, with 1.5 eV or more for holes, were 0.5 eV too low on average. About a fifth of the library was added after this comparison: most of its magnets, ordered alloys and semimetals, every crystal of over 24 atoms, and those with Pr, Nd or a noble gas. Eleven electron barriers with those metals, seven of them Cr's, were then 0.77 eV off, or 0.43 without Cr on BN, which was 2.2 eV too low. Three more were stopped unfinished.", "properties": {"electron barrier": {"bar": "missed, with an error in a change of substrate of 0.63 eV, against a bar of 0.40 and 1.31 for predicting no change", "least_change_taken_as_resolved": "0.65 eV"}, "hole barrier": {"bar": "missed, with an error in a change of substrate of 0.80 eV, against a bar of 0.40 and 1.71 for predicting no change", "least_change_taken_as_resolved": "0.8 eV"}}, "failed": {"a barrier's change between two metals on one substrate": "an error of 0.44 eV, against a bar of 0.40 and 0.38 for predicting no change", "work of separation": "an error in a change of 1.04 J/m², against a bar of 0.45 and 0.54 for predicting no change"}}, "known_limit": "Against measurements of liquid metals on crystals with a gap, this method's works of separation did worse than predicting no change. They are those of ideal, clean faces, and can be many times the measured ones, above all on diamond, SiC and nitrides. Our DFT code often warns that a k-mesh, which is shifted off Γ, lacks the crystal's symmetry. For 107 bulk crystals with that warning, the HSE06 gaps were within 0.1 eV of VASP's. Its effect on the slabs is untested.", "warnings": ["Nothing tests how far the two crystals would react in time, or whether this interface could be grown. Other faces, endings or oxygen contents can give very different values."], "caution": "Some of these results are doubtful; see the notes after them.", "substrate": {"formula": "Cs2SnCl6", "space_group": "Fm-3m", "lattice_lengths_A": [10.288, 10.288, 10.288], "face": "(111)", "cells_in_the_ending": 1, "outer_planes_before_relaxing": "CsCl₃, Sn at 1.5 Å, CsCl₃ at 2.9 Å", "on_the_relaxed_bare_face": "each element's outermost atom lies at a depth of 0.0 Å for Cl, 0.0 Å for Cs and 1.4 Å for Sn", "hse06_gap_eV": 3.92, "r2scan_rvv10_gap_without_spin_orbit_coupling_eV": 3.06, "spin_orbit_coupling_included": true, "bare_ionisation_energy_eV": 7.65, "bare_electron_affinity_eV": 3.73}, "film": {"formula": "W", "space_group": "Pm-3n", "lattice_lengths_A": [5.037, 5.037, 5.037], "face": "(111)", "cells_in_the_ending": 1, "outer_planes_before_relaxing": "W, W₃ at 0.7 Å, W at 1.5 Å, W₃ at 2.2 Å", "note": "The lattice lengths are the unstrained crystal's, and the bare levels the strained film's.", "bare_work_function_eV": 4.28}, "fit": "1 cell of W(111) on 1 of Cs₂SnCl₆(111), with [01-1] along [10-1], in 45.8 Å² and 68 atoms; the film is strained by +2.1% and +2.1% in the plane and −1.8% along its normal", "values": {"electron_barrier_eV": -0.08, "hole_barrier_eV": 4.0, "work_of_separation_J_per_m2": 1.94, "shortest_distance_across_A": 2.49, "interface_dipole_eV": 0.62}, "standard_errors": {"electron_barrier_eV": 0.2, "hole_barrier_eV": 0.2, "interface_dipole_eV": 0.2}, "definitions": {"electron_barrier_eV": "The substrate's conduction edge less the Fermi level.", "hole_barrier_eV": "The Fermi level less the substrate's valence edge.", "work_of_separation_J_per_m2": "The energy to part the interface into two relaxed slabs, with the film still strained.", "shortest_distance_across_A": "The shortest distance between an atom of the substrate and one of the film.", "interface_dipole_eV": "How far joining raises the film's levels against the substrate's, from where a common vacuum level puts them.", "standard_errors": "Rough allowances for tied endings, a field in a slab, charge in r²SCAN's bands or a semimetal's gap on the k-mesh. They aren't statistical, and leave out the method's own error."}, "search": ["the learned potential PET-MAD, with D3's dispersion, relaxed 32 placings of 2 pairs of endings, and has a work of separation of 2.01 J/m² for this one", "Cs₂SnCl₆ ends, before relaxing and in one cell of its face, in CsCl₃, Sn at 1.5 Å, CsCl₃ at 2.9 Å", "W ends, before relaxing and in one cell of its face, in W, W₃ at 0.7 Å, W at 1.5 Å, W₃ at 2.2 Å"], "other_endings": ["in the same DFT with W ending in W₃, W at 0.7 Å, W₃ at 1.5 Å, W at 2.2 Å, which ranks 0.17 J/m² behind: electron barrier 0.02 eV, hole barrier 3.90 eV, dipole +0.69 eV and work of separation 1.76 J/m², with a bare work function of 4.45 eV for W and W–Cl nearest across (its joined cell's furthest atom, of Cl, moved 1.55 Å; less sure, for charge in r²SCAN's own bands, a rearranged joined cell and the start of a reaction or of mixing)"], "bonding": "shortest distance across 2.49 Å (W–Cl, the film's atom first); contacts within 1.17 times their covalent radii and 0.7 Å of both atoms' shortest: W–Cl 13.1 per nm² at 2.49–2.59 Å, W–Cs 2.2 per nm² at 4.13 Å", "structure": {"cell_A": [[7.274, 0.0, 0.0], [-3.637, 6.3, 0.0], [0.0, 0.0, 48.0]], "symbols": "Cs Cl Cl Cl Sn Cl Cl Cl Cs Cs Cl Cl Cl Sn Cl Cl Cl Cs Cs Cl Cl Cl Sn Cl Cl Cl Cs Cs Cl Cl Cl Sn Cl Cl Cl Cs W W W W W W W W W W W W W W W W W W W W W W W W W W W W W W W W", "substrate_atoms": 36, "positions_from_the_learned_potential_A": [[-0.0, 4.2, 6.99], [5.53, 1.0, 7.01], [3.63, 4.29, 7.0], [1.73, 1.01, 7.01], [7.27, 0.0, 8.41], [-1.91, 5.3, 9.84], [-0.0, 2.0, 9.84], [1.91, 5.3, 9.84], [3.64, 2.1, 9.94], [-0.0, 0.0, 12.91], [1.9, 3.1, 12.98], [3.64, 0.1, 12.98], [5.37, 3.1, 12.98], [3.64, 2.1, 14.4], [5.37, 1.1, 15.81], [3.64, 4.1, 15.81], [1.9, 1.1, 15.81], [-0.0, 4.2, 15.88], [3.64, 2.1, 18.85], [-1.73, 5.2, 18.92], [-0.0, 2.2, 18.92], [1.73, 5.2, 18.92], [0.0, 4.2, 20.33], [1.73, 3.2, 21.75], [-0.0, 6.2, 21.75], [-1.73, 3.2, 21.75], [-0.0, 0.0, 21.82], [0.01, 4.2, 24.62], [5.47, 1.04, 25.04], [3.64, 4.22, 25.03], [1.81, 1.05, 25.04], [-3.63, 6.3, 26.44], [-1.53, 5.55, 29.1], [-0.37, 2.21, 29.09], [1.94, 4.88, 29.1], [3.64, 2.11, 27.83], [-1.67, 3.9, 40.99], [1.12, 2.92, 41.01], [0.61, 5.89, 40.97], [3.63, 2.15, 40.56], [-1.84, 6.24, 39.83], [-0.81, 1.6, 39.84], [2.7, 4.82, 39.83], [0.02, 4.22, 39.03], [1.88, 2.08, 38.38], [4.57, 0.6, 38.39], [4.51, 3.67, 38.39], [0.01, 0.02, 37.72], [1.83, 4.22, 36.98], [-0.89, 5.78, 36.98], [-0.89, 2.65, 36.98], [3.65, 2.12, 36.25], [5.51, 0.01, 35.53], [-2.73, 4.77, 35.53], [0.9, 1.56, 35.53], [0.01, 4.22, 34.83], [5.45, 2.13, 34.15], [2.74, 3.67, 34.15], [2.76, 0.55, 34.15], [0.01, 0.02, 33.29], [-1.79, 4.27, 32.69], [0.87, 2.62, 32.69], [0.97, 5.76, 32.69], [3.66, 2.11, 32.01], [1.99, 0.13, 31.39], [6.2, 1.68, 31.38], [2.76, 4.54, 31.39], [0.01, 4.22, 30.7]], "relaxed_positions_A": [[-0.0, 4.2, 6.99], [5.53, 1.0, 7.01], [3.63, 4.29, 7.0], [1.73, 1.01, 7.01], [7.27, 0.0, 8.41], [-1.91, 5.3, 9.84], [-0.0, 2.0, 9.84], [1.91, 5.3, 9.84], [3.64, 2.1, 9.94], [0.0, 0.0, 12.91], [1.9, 3.1, 12.98], [3.64, 0.1, 12.98], [5.37, 3.1, 12.98], [3.64, 2.1, 14.4], [5.37, 1.1, 15.81], [3.64, 4.1, 15.81], [1.9, 1.1, 15.81], [0.0, 4.2, 15.88], [3.64, 2.1, 18.85], [-1.73, 5.2, 18.92], [0.0, 2.2, 18.92], [1.73, 5.2, 18.92], [0.0, 4.2, 20.33], [1.73, 3.2, 21.75], [0.0, 6.2, 21.75], [-1.73, 3.2, 21.75], [0.0, 0.0, 21.82], [0.0, 4.2, 24.66], [5.47, 1.04, 24.99], [3.65, 4.22, 24.98], [1.81, 1.05, 24.99], [-3.63, 6.3, 26.4], [-1.55, 5.53, 28.98], [-0.34, 2.2, 28.96], [1.92, 4.91, 28.97], [3.65, 2.11, 27.84], [-1.68, 3.9, 40.93], [1.12, 2.91, 40.94], [0.61, 5.88, 40.9], [3.63, 2.14, 40.5], [-1.84, 6.23, 39.77], [-0.81, 1.6, 39.77], [2.7, 4.81, 39.77], [0.02, 4.22, 38.97], [1.88, 2.07, 38.32], [4.57, 0.6, 38.32], [4.51, 3.66, 38.32], [0.01, 0.01, 37.65], [1.82, 4.22, 36.92], [-0.89, 5.78, 36.92], [-0.89, 2.64, 36.91], [3.65, 2.11, 36.19], [5.5, -0.0, 35.47], [-2.72, 4.77, 35.47], [0.89, 1.57, 35.47], [0.01, 4.21, 34.76], [5.45, 2.12, 34.08], [2.75, 3.67, 34.09], [2.76, 0.55, 34.08], [0.01, 0.01, 33.25], [-1.77, 4.27, 32.63], [0.86, 2.64, 32.63], [0.95, 5.72, 32.63], [3.65, 2.12, 31.97], [2.03, 0.08, 31.31], [6.23, 1.74, 31.31], [2.69, 4.53, 31.3], [0.0, 4.21, 30.56]], "largest_force_eV_per_A": 0.034}, "notes_on_the_results": {"warnings": ["The Fermi level has reached r²SCAN's own conduction band, whose carriers hold it back, so the barriers are less sure. The edges are read just behind the relaxed atoms.", "A negative barrier's size isn't reliable, since the edges were corrected after the charge had settled, and the k-mesh misses the band's extremum. It means that there is little or no barrier, and that the other is about the gap.", "The joined cell has rearranged, moving an atom of Cl in Cs₂SnCl₆ by 1.4 Å, and another search could end elsewhere.", "The crystals have begun to react or mix, and the values include that. These atoms have lost at least half of their shortest bonds to their own crystal, and are bonded to the other: 3 Cl of Cs₂SnCl₆ (from Sn to W)."]}, "run_times": ["structure search with the learned potential PET-MAD and D3 (68 atoms): 174 s on 16 vCPUs (Intel Xeon).", "r²SCAN+rVV10 potentials and edges of a bulk crystal in our DFT code (9 atoms): 6 s on 16 vCPUs (AMD EPYC).", "HSE06 band edges of a bulk crystal in our DFT code (9 atoms): 10 s on 16 vCPUs (AMD EPYC).", "r²SCAN+rVV10 relaxation of a slab in our DFT code, 5 runs (32 to 68 atoms): 40 to 843 s each on 16 vCPUs (AMD EPYC, Intel Xeon).", "r²SCAN+rVV10 single point of a slab in our DFT code, 5 runs (32 to 68 atoms): 30 to 314 s each on 16 vCPUs (AMD EPYC, Intel Xeon)."]}